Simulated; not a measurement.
{"material": "Fm-3m Mg₂Ge(110) on P6₃mc CdS(10-10)", "family": "junctions of semiconductors and insulators", "design": {"substrate": "CdS", "film": "Mg2Ge", "fit": 1}, "method": "One abrupt interface between two stoichiometric slabs in vacuum, at 0 K, with the film strained to the substrate. Indices are on the axes of each space group's standard setting. Each crystal was relaxed beforehand in r²SCAN+rVV10 in VASP. The learned potential PET-MAD ranked its faces and endings, and with D3 chose the arrangement, and but for magnetic metals and some other magnets set the film's thinning and inner displacements and each slab's far face, which DFT holds as they are. r²SCAN+rVV10 in our DFT code (PAW, 480 eV, dipole correction) relaxed up to 6 Å on each side of the interface, and the same atoms of each slab alone, for up to three pairs of endings. The values are those of the pair with the highest work of separation less the cost of its two cuts, which is the potential's less what the bare slabs gain in DFT. Band edges are those of the unstrained bulk crystals in HSE06, plus any spin–orbit shift from r²SCAN in VASP, lined up by the atoms' potentials in each slab's middle, and followed to the interface along any field there.", "check_against_measurements": {"summary": "The valence offsets were compared with published measurements on 103 pairs, whatever face was measured, and the conduction offsets on 40, many of them derived from measured gaps. They were 0.91 and 0.93 eV off (root mean square). Half of the valence offsets were within 0.38 eV, but 19 missed by over 1 eV, and the worst by 3.9 eV. Sorted afterwards, those with a face that is said to be made neutral by a partly filled plane, or with a warning of a field, did no better than predicting no change, and those with a gap of over 6 eV were about 1.2 eV off. The work and the dipole are unchecked. About a fifth of the library was added after this comparison: most of its magnets, ordered alloys and semimetals, every crystal of over 24 atoms, and those with Pr, Nd or a noble gas.", "properties": {"valence offset": {"bar": "missed, with a mean error in a change of 0.92 eV, against a bar of 0.35 and 1.76 for predicting no change", "least_change_taken_as_resolved": "0.95 eV"}, "conduction offset": {"bar": "missed, with a mean error in a change of 0.70 eV, against a bar of 0.35 and 1.42 for predicting no change", "least_change_taken_as_resolved": "0.95 eV"}}}, "known_limit": "Our DFT code often warns that a k-mesh, which is shifted off Γ, lacks the crystal's symmetry. For 107 bulk crystals with that warning, the HSE06 gaps were within 0.1 eV of VASP's. Its effect on the slabs is untested.", "warnings": ["Nothing tests how far the two crystals would react in time, or whether this interface could be grown. Other faces, endings or oxygen contents can give very different values."], "caution": "Some of these results are doubtful; see the notes after them.", "substrate": {"formula": "CdS", "space_group": "P6_3mc", "lattice_lengths_A": [4.149, 4.149, 6.761], "face": "(10-10)", "cells_in_the_ending": 1, "outer_planes_before_relaxing": "CdS, CdS at 1.2 Å", "on_the_relaxed_bare_face": "each element's outermost atom lies at a depth of 0.0 Å for S and 0.8 Å for Cd", "hse06_gap_eV": 2.19, "r2scan_rvv10_gap_without_spin_orbit_coupling_eV": 1.59, "spin_orbit_coupling_included": true, "bare_ionisation_energy_eV": 6.74, "bare_electron_affinity_eV": 4.55}, "film": {"formula": "Mg2Ge", "space_group": "Fm-3m", "lattice_lengths_A": [6.343, 6.343, 6.343], "face": "(110)", "cells_in_the_ending": 1, "outer_planes_before_relaxing": "Mg₂Ge, Mg₂Ge at 2.2 Å", "on_the_relaxed_bare_face": "each element's outermost atom lies at a depth of 0.0 Å for Ge and 0.1 Å for Mg", "note": "The lattice lengths are the unstrained crystal's, and the bare levels the strained film's.", "hse06_gap_eV": 0.42, "r2scan_rvv10_gap_without_spin_orbit_coupling_eV": 0.39, "spin_orbit_coupling_included": true, "bare_ionisation_energy_eV": 4.05, "bare_electron_affinity_eV": 3.63}, "fit": "5 cells of Mg₂Ge(110) on 5 of CdS(10-10), with [1-1-2] along [1-21-3], in 140.3 Å² and 270 atoms; the film is strained by +2.2% and −3.5% in the plane and +0.5% along its normal", "values": {"valence_offset_eV": 1.45, "conduction_offset_eV": -0.32, "work_of_separation_J_per_m2": 0.77, "shortest_distance_across_A": 2.46, "interface_dipole_eV": -1.24, "alignment": "straddling (type I), with the lower conduction edge in Mg₂Ge and the higher valence edge in Mg₂Ge"}, "standard_errors": {}, "definitions": {"valence_offset_eV": "The film's valence edge less the substrate's.", "conduction_offset_eV": "The film's conduction edge less the substrate's.", "work_of_separation_J_per_m2": "The energy to part the interface into two relaxed slabs, with the film still strained.", "shortest_distance_across_A": "The shortest distance between an atom of the substrate and one of the film.", "interface_dipole_eV": "How far joining raises the film's levels against the substrate's, from where a common vacuum level puts them."}, "search": ["the learned potential PET-MAD, with D3's dispersion, relaxed 32 placings, and has a work of separation of 0.88 J/m² for this one", "CdS ends, before relaxing and in one cell of its face, in CdS, CdS at 1.2 Å", "Mg₂Ge ends, before relaxing and in one cell of its face, in Mg₂Ge, Mg₂Ge at 2.2 Å"], "other_endings": [], "bonding": "shortest distance across 2.46 Å (Mg–S, the film's atom first); contacts within 1.17 times their covalent radii and 0.7 Å of both atoms' shortest: Mg–S 6.4 per nm² at 2.46–2.68 Å, Ge–Cd 3.6 per nm² at 2.64–2.80 Å, Mg–Cd 3.6 per nm² at 2.78–3.29 Å", "structure": {"cell_A": [[4.149, 6.761, 0.0], [-16.597, 6.761, 0.0], [0.0, 0.0, 56.0]], "symbols": "Cd S Cd S Cd S Cd S Cd S Cd S Cd S Cd S Cd S Cd S Cd S Cd S Cd S Cd S Cd S Cd S Cd S Cd S Cd S Cd S Cd S Cd S Cd S Cd S Cd S Cd S Cd S Cd S Cd S Cd S Cd S Cd S Cd S Cd S Cd S Cd S Cd S Cd S Cd S Cd S Cd S Cd S Cd S Cd S Cd S Cd S Cd S Cd S Cd S Cd S Cd S Cd S Cd S Cd S Cd S Cd S Cd S Cd S Cd S Cd S Mg Mg Ge Mg Mg Ge Mg Mg Ge Mg Mg Ge Mg Mg Ge Mg Mg Ge Mg Mg Ge Mg Mg Ge Mg Mg Ge Mg Mg Ge Mg Mg Ge Mg Mg Ge Mg Mg Ge Mg Mg Ge Mg Mg Ge Mg Mg Ge Mg Mg Ge Mg Mg Ge Mg Mg Ge Mg Mg Ge Mg Mg Ge Mg Mg Ge Mg Mg Ge Mg Mg Ge Mg Mg Ge Mg Mg Ge Mg Mg Ge Mg Mg Ge Mg Mg Ge Mg Mg Ge Mg Mg Ge Mg Mg Ge Mg Mg Ge Mg Mg Ge Mg Mg Ge Mg Mg Ge Mg Mg Ge Mg Mg Ge Mg Mg Ge Mg Mg Ge Mg Mg Ge Mg Mg Ge Mg Mg Ge Mg Mg Ge Mg Mg Ge Mg Mg Ge Mg Mg Ge Mg Mg Ge Mg Mg Ge Mg Mg Ge", "substrate_atoms": 120, "positions_from_the_learned_potential_A": [[-10.37, 6.3, 7.73], [-10.37, 10.78, 6.98], [-12.45, 10.13, 8.22], [-12.45, 7.54, 8.37], [-8.3, 6.71, 10.79], [-8.3, 10.94, 10.69], [-10.37, 10.14, 11.91], [-10.37, 7.6, 11.91], [-10.37, 6.76, 14.31], [-10.37, 10.98, 14.31], [-12.45, 10.14, 15.51], [-12.45, 7.6, 15.51], [-8.3, 6.76, 17.9], [-8.3, 10.98, 17.9], [-10.37, 10.14, 19.1], [-10.37, 7.6, 19.1], [-10.37, 6.76, 21.5], [-10.37, 10.98, 21.5], [-12.45, 10.13, 22.66], [-12.5, 7.57, 22.75], [-8.33, 6.29, 24.69], [-8.59, 10.87, 25.24], [-10.59, 9.52, 26.33], [-10.46, 7.03, 25.86], [-6.22, 6.3, 7.73], [-6.22, 10.78, 6.98], [-8.3, 10.13, 8.22], [-8.3, 7.54, 8.37], [-4.15, 6.71, 10.79], [-8.3, 4.18, 10.69], [-6.22, 10.14, 11.91], [-6.22, 7.6, 11.91], [-6.22, 6.76, 14.31], [-6.22, 10.98, 14.31], [-8.3, 10.14, 15.51], [-8.3, 7.6, 15.51], [-4.15, 6.76, 17.9], [-8.3, 4.22, 17.9], [-6.22, 10.14, 19.1], [-6.22, 7.6, 19.1], [-6.22, 6.76, 21.5], [-6.22, 10.98, 21.5], [-8.3, 10.21, 22.75], [-8.29, 7.65, 22.62], [-4.66, 6.55, 26.42], [-8.22, 3.81, 25.01], [-6.31, 10.38, 26.28], [-7.08, 7.64, 26.59], [-2.07, 6.3, 7.73], [-6.22, 4.02, 6.98], [-4.15, 10.13, 8.22], [-4.15, 7.54, 8.37], [0.0, 6.71, 10.79], [-4.15, 4.18, 10.69], [-6.22, 3.38, 11.91], [-2.07, 7.6, 11.91], [-2.07, 6.76, 14.31], [-6.22, 4.22, 14.31], [-8.3, 3.38, 15.51], [-4.15, 7.6, 15.51], [-0.0, 6.76, 17.9], [-4.15, 4.22, 17.9], [-6.22, 3.38, 19.1], [-2.07, 7.6, 19.1], [-2.07, 6.76, 21.5], [-6.22, 4.22, 21.5], [-4.14, 9.85, 22.53], [-4.16, 7.39, 22.83], [0.03, 6.74, 24.84], [-4.16, 4.42, 25.1], [-6.07, 3.36, 26.52], [-1.09, 7.38, 26.94], [-14.52, 6.3, 7.73], [2.07, 4.02, 6.98], [0.0, 3.36, 8.22], [0.0, 0.77, 8.37], [-12.45, 6.71, 10.79], [-12.45, 10.94, 10.69], [2.07, 3.38, 11.91], [-14.52, 7.6, 11.91], [-14.52, 6.76, 14.31], [2.07, 4.22, 14.31], [0.0, 3.38, 15.51], [0.0, 0.84, 15.51], [-12.45, 6.76, 17.9], [-12.45, 10.98, 17.9], [2.07, 3.38, 19.1], [-14.52, 7.6, 19.1], [-14.52, 6.76, 21.5], [2.07, 4.22, 21.5], [0.0, 3.41, 22.67], [0.03, 0.87, 22.63], [-12.82, 6.66, 25.1], [-12.23, 11.02, 25.02], [2.26, 4.67, 26.39], [-14.56, 7.77, 26.75], [2.08, 6.3, 7.73], [-2.07, 4.02, 6.98], [-4.15, 3.36, 8.22], [0.0, 7.54, 8.37], [-12.45, 13.47, 10.79], [0.0, 4.18, 10.69], [-2.07, 3.38, 11.91], [2.07, 7.6, 11.91], [2.07, 6.76, 14.31], [-2.07, 4.22, 14.31], [-4.15, 3.38, 15.51], [0.0, 7.6, 15.51], [-0.0, 0.0, 17.9], [-0.0, 4.22, 17.9], [-2.07, 3.38, 19.1], [2.07, 7.6, 19.1], [2.07, 6.76, 21.5], [-2.07, 4.22, 21.5], [-4.16, 3.55, 22.7], [0.0, 7.73, 22.6], [-16.19, 6.82, 24.95], [0.13, 4.21, 25.09], [-2.07, 3.52, 26.23], [-1.83, 0.89, 25.87], [-7.23, 10.39, 48.94], [-9.95, 9.22, 48.93], [-9.42, 11.83, 49.02], [-10.84, 11.17, 46.76], [-12.16, 5.74, 46.76], [-11.5, 8.46, 46.8], [-7.12, 10.48, 44.49], [-10.06, 9.14, 44.49], [-9.42, 11.84, 44.49], [-10.86, 11.15, 42.24], [-12.14, 5.76, 42.24], [-11.5, 8.46, 42.24], [-7.12, 10.48, 39.98], [-10.06, 9.14, 39.98], [-9.42, 11.84, 39.98], [-10.86, 11.15, 37.73], [-12.14, 5.76, 37.73], [-11.5, 8.46, 37.73], [-7.12, 10.48, 35.47], [-10.06, 9.14, 35.47], [-9.42, 11.84, 35.47], [-10.87, 11.2, 33.19], [-12.13, 5.8, 33.21], [-11.47, 8.49, 33.27], [-7.16, 10.48, 30.94], [-9.97, 9.17, 31.01], [-9.44, 11.95, 30.89], [-11.13, 11.15, 28.91], [-11.97, 5.96, 28.74], [-11.28, 8.55, 28.86], [-13.04, 7.68, 48.94], [-15.76, 6.52, 48.93], [1.37, 2.37, 49.02], [-0.05, 1.7, 46.76], [-13.82, 9.8, 46.76], [3.44, 5.75, 46.8], [-12.93, 7.77, 44.49], [-11.72, 13.2, 44.49], [1.37, 2.37, 44.49], [-0.07, 1.69, 42.24], [-13.8, 9.82, 42.24], [3.44, 5.76, 42.24], [-12.93, 7.77, 39.98], [-11.72, 13.2, 39.98], [1.37, 2.37, 39.98], [-0.07, 1.69, 37.73], [-13.8, 9.82, 37.73], [3.44, 5.76, 37.73], [-12.93, 7.77, 35.47], [-11.72, 13.2, 35.47], [1.37, 2.37, 35.47], [-0.06, 1.66, 33.2], [-13.8, 9.8, 33.21], [3.42, 5.74, 33.23], [-12.88, 7.87, 31.03], [-11.86, 13.27, 30.9], [1.37, 2.3, 30.95], [-0.24, 1.22, 27.92], [-13.79, 9.45, 28.62], [3.12, 5.53, 28.77], [-3.91, 2.28, 48.94], [-2.48, 7.87, 48.93], [-6.1, 3.72, 49.02], [-3.37, 9.81, 46.76], [-4.69, 4.39, 46.76], [-4.03, 7.11, 46.8], [-3.8, 2.37, 44.49], [-2.59, 7.79, 44.49], [-6.1, 3.73, 44.49], [-3.39, 9.8, 42.24], [-4.67, 4.41, 42.24], [-4.03, 7.11, 42.24], [-3.8, 2.37, 39.98], [-2.59, 7.79, 39.98], [-6.1, 3.73, 39.98], [-3.39, 9.8, 37.73], [-4.67, 4.41, 37.73], [-4.03, 7.11, 37.73], [-3.8, 2.37, 35.47], [-2.59, 7.79, 35.47], [-6.1, 3.73, 35.47], [-3.41, 9.8, 33.22], [-4.65, 4.38, 33.23], [-4.03, 7.09, 33.27], [-3.75, 2.31, 30.94], [-2.56, 7.75, 31.04], [-6.12, 3.68, 31.04], [-3.4, 9.73, 28.8], [-4.64, 4.34, 28.82], [-4.08, 7.04, 28.94], [1.9, 4.98, 48.94], [-0.82, 3.82, 48.93], [-0.29, 6.43, 49.02], [-1.71, 5.76, 46.76], [1.12, 7.1, 46.76], [-2.37, 3.05, 46.8], [2.01, 5.07, 44.49], [-0.93, 3.74, 44.49], [-0.29, 6.43, 44.49], [-1.73, 5.75, 42.24], [1.14, 7.12, 42.24], [-2.37, 3.05, 42.24], [2.01, 5.07, 39.98], [-0.93, 3.74, 39.98], [-0.29, 6.43, 39.98], [-1.73, 5.75, 37.73], [1.14, 7.12, 37.73], [-2.37, 3.05, 37.73], [2.01, 5.07, 35.47], [-0.93, 3.74, 35.47], [-0.29, 6.43, 35.47], [-1.72, 5.73, 33.2], [1.13, 7.11, 33.19], [-2.35, 3.04, 33.24], [1.92, 4.98, 30.97], [-0.86, 3.73, 30.94], [-0.28, 6.44, 30.97], [-1.77, 5.79, 28.69], [1.04, 7.37, 28.2], [-2.2, 3.09, 28.84], [-5.57, 6.33, 48.94], [-8.29, 5.17, 48.93], [-7.76, 7.78, 49.02], [-9.18, 7.11, 46.76], [-6.35, 8.45, 46.76], [-9.84, 4.4, 46.8], [-5.46, 6.42, 44.49], [-8.4, 5.09, 44.49], [-7.76, 7.78, 44.49], [-9.2, 7.1, 42.24], [-6.33, 8.47, 42.24], [-9.84, 4.4, 42.24], [-5.46, 6.42, 39.98], [-8.4, 5.09, 39.98], [-7.76, 7.78, 39.98], [-9.2, 7.1, 37.73], [-6.33, 8.47, 37.73], [-9.84, 4.4, 37.73], [-5.46, 6.42, 35.47], [-8.4, 5.09, 35.47], [-7.76, 7.78, 35.47], [-9.18, 7.09, 33.21], [-6.33, 8.47, 33.19], [-9.85, 4.41, 33.23], [-5.53, 6.37, 31.05], [-8.43, 5.13, 30.91], [-7.77, 7.77, 30.98], [-9.15, 6.96, 28.04], [-6.3, 8.42, 28.8], [-9.86, 4.36, 28.77]], "relaxed_positions_A": [[-10.37, 6.3, 7.73], [-10.37, 10.78, 6.98], [-12.45, 10.13, 8.22], [-12.45, 7.54, 8.37], [-8.3, 6.71, 10.79], [-8.3, 10.94, 10.69], [-10.37, 10.14, 11.91], [-10.37, 7.6, 11.91], [-10.37, 6.76, 14.31], [-10.37, 10.98, 14.31], [-12.45, 10.14, 15.51], [-12.45, 7.6, 15.51], [-8.3, 6.76, 17.9], [-8.3, 10.98, 17.9], [-10.37, 10.14, 19.1], [-10.37, 7.6, 19.1], [-10.37, 6.76, 21.5], [-10.37, 10.98, 21.5], [-12.45, 10.12, 22.67], [-12.5, 7.57, 22.75], [-8.33, 6.31, 24.69], [-8.58, 10.87, 25.25], [-10.57, 9.54, 26.33], [-10.46, 7.04, 25.86], [-6.22, 6.3, 7.73], [-6.22, 10.78, 6.98], [-8.3, 10.13, 8.22], [-8.3, 7.54, 8.37], [-4.15, 6.71, 10.79], [-8.3, 4.18, 10.69], [-6.22, 10.14, 11.91], [-6.22, 7.6, 11.91], [-6.22, 6.76, 14.31], [-6.22, 10.98, 14.31], [-8.3, 10.14, 15.51], [-8.3, 7.6, 15.51], [-4.15, 6.76, 17.9], [-8.3, 4.22, 17.9], [-6.22, 10.14, 19.1], [-6.22, 7.6, 19.1], [-6.22, 6.76, 21.5], [-6.22, 10.98, 21.5], [-8.3, 10.21, 22.77], [-8.29, 7.66, 22.61], [-4.64, 6.58, 26.4], [-8.22, 3.83, 25.0], [-6.29, 10.37, 26.28], [-7.07, 7.66, 26.59], [-2.07, 6.3, 7.73], [-6.22, 4.02, 6.98], [-4.15, 10.13, 8.22], [-4.15, 7.54, 8.37], [0.0, 6.71, 10.79], [-4.15, 4.18, 10.69], [-6.22, 3.38, 11.91], [-2.07, 7.6, 11.91], [-2.07, 6.76, 14.31], [-6.22, 4.22, 14.31], [-8.3, 3.38, 15.51], [-4.15, 7.6, 15.51], [0.0, 6.76, 17.9], [-4.15, 4.22, 17.9], [-6.22, 3.38, 19.1], [-2.07, 7.6, 19.1], [-2.07, 6.76, 21.5], [-6.22, 4.22, 21.5], [-4.14, 9.86, 22.53], [-4.16, 7.4, 22.83], [0.01, 6.74, 24.85], [-4.15, 4.42, 25.09], [-6.06, 3.38, 26.48], [-1.11, 7.38, 26.96], [-14.52, 6.3, 7.73], [2.07, 4.02, 6.98], [0.0, 3.36, 8.22], [0.0, 0.77, 8.37], [-12.45, 6.71, 10.79], [-12.45, 10.94, 10.69], [2.07, 3.38, 11.91], [-14.52, 7.6, 11.91], [-14.52, 6.76, 14.31], [2.07, 4.22, 14.31], [0.0, 3.38, 15.51], [0.0, 0.84, 15.51], [-12.45, 6.76, 17.9], [-12.45, 10.98, 17.9], [2.07, 3.38, 19.1], [-14.52, 7.6, 19.1], [-14.52, 6.76, 21.5], [2.07, 4.22, 21.5], [0.0, 3.41, 22.68], [0.03, 0.88, 22.61], [-12.83, 6.67, 25.1], [-12.23, 11.04, 25.02], [2.27, 4.68, 26.39], [-14.57, 7.79, 26.76], [2.08, 6.3, 7.73], [-2.07, 4.02, 6.98], [-4.15, 3.36, 8.22], [0.0, 7.54, 8.37], [-12.45, 13.47, 10.79], [0.0, 4.18, 10.69], [-2.07, 3.38, 11.91], [2.07, 7.6, 11.91], [2.07, 6.76, 14.31], [-2.07, 4.22, 14.31], [-4.15, 3.38, 15.51], [0.0, 7.6, 15.51], [0.0, 0.0, 17.9], [0.0, 4.22, 17.9], [-2.07, 3.38, 19.1], [2.07, 7.6, 19.1], [2.07, 6.76, 21.5], [-2.07, 4.22, 21.5], [-4.16, 3.54, 22.71], [-0.0, 7.73, 22.6], [-16.19, 6.83, 24.95], [0.14, 4.21, 25.09], [-2.07, 3.51, 26.23], [-1.83, 0.89, 25.86], [-7.23, 10.38, 48.96], [-9.95, 9.22, 48.95], [-9.42, 11.83, 49.04], [-10.84, 11.16, 46.79], [-12.16, 5.74, 46.79], [-11.5, 8.45, 46.83], [-7.12, 10.47, 44.52], [-10.06, 9.14, 44.52], [-9.42, 11.84, 44.52], [-10.86, 11.15, 42.26], [-12.14, 5.76, 42.26], [-11.49, 8.46, 42.26], [-7.12, 10.47, 40.01], [-10.06, 9.14, 40.01], [-9.42, 11.84, 40.01], [-10.86, 11.15, 37.75], [-12.14, 5.76, 37.75], [-11.49, 8.46, 37.75], [-7.12, 10.47, 35.5], [-10.06, 9.14, 35.5], [-9.42, 11.84, 35.5], [-10.86, 11.19, 33.2], [-12.13, 5.79, 33.22], [-11.46, 8.49, 33.27], [-7.14, 10.47, 30.95], [-9.97, 9.19, 31.01], [-9.43, 11.96, 30.89], [-11.1, 11.17, 28.9], [-11.99, 5.97, 28.7], [-11.29, 8.56, 28.86], [-13.04, 7.68, 48.96], [-15.76, 6.52, 48.95], [1.37, 2.36, 49.04], [-0.05, 1.7, 46.79], [-13.82, 9.8, 46.79], [3.44, 5.75, 46.83], [-12.93, 7.77, 44.52], [-11.72, 13.2, 44.52], [1.37, 2.37, 44.52], [-0.07, 1.68, 42.26], [-13.8, 9.82, 42.26], [3.44, 5.75, 42.26], [-12.93, 7.77, 40.01], [-11.72, 13.2, 40.01], [1.37, 2.37, 40.01], [-0.07, 1.68, 37.75], [-13.8, 9.82, 37.75], [3.44, 5.75, 37.75], [-12.93, 7.77, 35.5], [-11.72, 13.2, 35.5], [1.37, 2.37, 35.5], [-0.06, 1.66, 33.22], [-13.81, 9.8, 33.24], [3.42, 5.73, 33.24], [-12.87, 7.86, 31.03], [-11.88, 13.25, 30.91], [1.35, 2.28, 30.94], [-0.24, 1.22, 27.92], [-13.81, 9.46, 28.62], [3.12, 5.54, 28.77], [-3.91, 2.27, 48.96], [-2.48, 7.87, 48.95], [-6.1, 3.72, 49.04], [-3.37, 9.81, 46.79], [-4.69, 4.39, 46.79], [-4.03, 7.1, 46.83], [-3.8, 2.36, 44.52], [-2.59, 7.79, 44.52], [-6.1, 3.72, 44.52], [-3.39, 9.8, 42.26], [-4.67, 4.41, 42.26], [-4.03, 7.1, 42.26], [-3.8, 2.36, 40.01], [-2.59, 7.79, 40.01], [-6.1, 3.72, 40.01], [-3.39, 9.8, 37.75], [-4.67, 4.41, 37.75], [-4.03, 7.1, 37.75], [-3.8, 2.36, 35.5], [-2.59, 7.79, 35.5], [-6.1, 3.72, 35.5], [-3.4, 9.8, 33.24], [-4.65, 4.38, 33.25], [-4.03, 7.09, 33.27], [-3.74, 2.31, 30.94], [-2.56, 7.77, 31.05], [-6.11, 3.68, 31.06], [-3.4, 9.73, 28.78], [-4.65, 4.35, 28.81], [-4.07, 7.04, 28.94], [1.9, 4.98, 48.96], [-0.82, 3.81, 48.95], [-0.29, 6.42, 49.04], [-1.71, 5.75, 46.79], [1.12, 7.09, 46.79], [-2.37, 3.04, 46.83], [2.01, 5.07, 44.52], [-0.93, 3.73, 44.52], [-0.29, 6.43, 44.52], [-1.73, 5.74, 42.26], [1.14, 7.11, 42.26], [-2.37, 3.05, 42.26], [2.01, 5.07, 40.01], [-0.93, 3.73, 40.01], [-0.29, 6.43, 40.01], [-1.73, 5.74, 37.75], [1.14, 7.11, 37.75], [-2.37, 3.05, 37.75], [2.01, 5.07, 35.5], [-0.93, 3.73, 35.5], [-0.29, 6.43, 35.5], [-1.71, 5.73, 33.22], [1.13, 7.11, 33.21], [-2.34, 3.04, 33.25], [1.93, 4.95, 30.98], [-0.88, 3.75, 30.96], [-0.27, 6.44, 30.96], [-1.75, 5.78, 28.7], [1.03, 7.39, 28.19], [-2.2, 3.1, 28.84], [-5.57, 6.33, 48.96], [-8.29, 5.16, 48.95], [-7.76, 7.77, 49.04], [-9.18, 7.11, 46.79], [-6.35, 8.44, 46.79], [-9.84, 4.4, 46.83], [-5.46, 6.42, 44.52], [-8.4, 5.08, 44.52], [-7.76, 7.78, 44.52], [-9.2, 7.09, 42.26], [-6.33, 8.46, 42.26], [-9.84, 4.4, 42.26], [-5.46, 6.42, 40.01], [-8.4, 5.08, 40.01], [-7.76, 7.78, 40.01], [-9.2, 7.09, 37.75], [-6.33, 8.46, 37.75], [-9.84, 4.4, 37.75], [-5.46, 6.42, 35.5], [-8.4, 5.08, 35.5], [-7.76, 7.78, 35.5], [-9.17, 7.09, 33.22], [-6.33, 8.48, 33.21], [-9.85, 4.41, 33.24], [-5.52, 6.36, 31.06], [-8.43, 5.13, 30.9], [-7.77, 7.77, 30.97], [-9.15, 6.94, 28.04], [-6.3, 8.43, 28.8], [-9.87, 4.36, 28.78]], "largest_force_eV_per_A": 0.035}, "notes_on_the_results": {"warnings": ["The slab of Mg₂Ge carries a field, by which its levels are put 0.12 eV higher at the interface than in its middle. The values are less sure for that.", "The joined cell has next to no gap in r²SCAN, so the offsets depend on how the states there are filled.", "The joined cell has rearranged, moving an atom of Cd in CdS by 1.4 Å, and another search could end elsewhere.", "The crystals have begun to react or mix, and the values include that. These atoms have lost at least half of their shortest bonds to their own crystal, and are bonded to the other: 1 Cd of CdS (from S to Ge)."]}, "run_times": ["structure search with the learned potential PET-MAD and D3 (270 atoms): 463 s on 16 vCPUs (AMD EPYC).", "r²SCAN+rVV10 potentials and edges of a bulk crystal in our DFT code, 2 runs (3 to 4 atoms): 4 to 5 s each on 16 vCPUs (AMD EPYC, Intel Xeon).", "HSE06 band edges of a bulk crystal in our DFT code, 2 runs (3 to 4 atoms): 9 to 23 s each on 16 vCPUs (AMD EPYC, Intel Xeon).", "r²SCAN+rVV10 relaxation of a slab in our DFT code, 3 runs (120 to 270 atoms): 117 to 1,208 s each on 16 vCPUs (Intel Xeon).", "r²SCAN+rVV10 single point of a slab in our DFT code (270 atoms): 984 s on 60 vCPUs (Intel Xeon).", "r²SCAN+rVV10 single point of a slab in our DFT code, 2 runs (120 to 150 atoms): 339 to 374 s each on 16 vCPUs (Intel Xeon)."]}